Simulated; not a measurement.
{"property": "binding of a point defect to a dislocation", "host": "Mo", "host_structure": "bcc", "dislocation": "1/2⟨111⟩ screw dislocation", "burgers_vector": "1/2⟨111⟩, 2.71 Å long", "line": "⟨111⟩", "defect": "Ti in place of Mo", "series": ["Substitutes for Mo, and its vacancy, at the 1/2⟨111⟩ screw dislocation in Mo, by defect", "Ti in place of Mo at the dislocations of Mo, by dislocation", "Substitutional Ti at the 1/2⟨111⟩ screw dislocation in bcc elements, by host"], "definition": "The defect's energy in the perfect crystal less that at its best place found at the core, each over the same cell without it, so that a positive value means attraction. The defect is defined by the atoms added and removed, and may take any shape.", "cell": "A periodic cell of 693 atoms, 8.1 Å long along the line, has two straight dislocations of opposite sign. Each lies 24 Å from the nearest other, and the cell was strained to cancel its mean normal stresses across the line, which leaves shear stresses of up to 0.2 GPa. One dislocation takes the defect.", "method": "Plane-wave PAW DFT in our DFT code, at 0 K, with no vibrations or spin–orbit coupling. Every run has a cutoff of 330 eV (the middle of its fade, and below the program's default for many elements) and Gaussian smearing of 0.25 eV. PBEsol relaxed the structures, at its own lattice. The values in r²SCAN and RPBE are single points on those, scaled to each one's own volume. Each supercell's energy follows our DFT code's search for lower electronic states, magnetic ones included. The reference is a perfect supercell of 216 atoms with the same length along the line. Forces are under 0.02 eV/Å, with the atoms over 11 Å across the line from the defect held, on a 1×1×2 k-mesh that is shifted by a quarter step. Half-shifted meshes of 2×2×6 and 3×3×8 in the two cells, run from the same moments with no new search, change PBEsol's binding by +0.06 eV, which is added to each method's value. They also decide between places within 0.08 eV.", "search": "At the core the learned potential PET-MAD made 23 relaxations, from unlike sites and from random leaps. DFT relaxed 4 structures: the lowest of those and some sites picked for their strain or bonding. The perfect crystal was searched likewise, with 1 in DFT.", "known_errors": "This kind of calculation narrowly missed its check against measurements. r²SCAN gave 9 of 13 bindings within a factor of 1.5 (median error 18%), while H in Al, N in Fe, O in Ta and Ag in Al were 36 to 70% too weak. Differences between like cases had 13 of 16 signs right, but a median error of 53%, where 50% was allowed. That covers only the hosts Al, Fe, Ni, Cu, Ag, Ta and W. In a test with embedded-atom potentials, this cell bound a vacancy 0% more strongly in W and 6% more strongly in Fe than a cell over twice as wide. In 5 DFT repeats, a line at least half as long again changed the binding by 0.015 eV (3%) on average. In 11 random cases, a search twice as wide and from another seed changed none by over 0.03 eV (3%). On nine bindings in Al, Cu, Mo and W, eight of them in smaller cells, r²SCAN in VASP differed by 0.012 eV (2%) on average, and by at most 0.035 eV (9%). On 27 in Al, Nb and Ta it differed by 0.029 eV (4%) on average, and most for Fe, whose moments differed too: by 0.12 eV (14%) in Ta, and by 0.23 eV in Nb, where our DFT code found no binding. In 58 tests of r²SCAN, PBEsol and RPBE on small cells, these settings gave forces within 0.5% of those at 600 eV with the default cores.", "doubts": ["Some of these results are doubtful; see the notes after them."], "binding_energy_eV": {"PBEsol": 0.01, "r²SCAN": 0.04, "RPBE": 0.03}, "agreement": "At least one is within 0.03 eV of zero, so the sign is unsure. They span 0.03 eV, or 112% of their mean size.", "by_place": {"about": "PBEsol's binding at each unlike place that it relaxed, on the relaxations' mesh, plus the finer meshes' change of the best place's binding. So the other rows can be 0.1 eV off.", "columns": ["x from the core's middle (Å)", "y", "the clean site's volume (% over the crystal's)", "nearest atoms", "binding (eV)"], "rows": [[0.0, 10.4, -0.2, "14 Mo at 2.67–3.19 Å", 0.01], [-12.9, -11.8, 0.1, "14 Mo at 2.71–3.13 Å", 0.01, "between the dislocations"], [0.0, -3.0, 1.6, "12 Mo at 2.64–3.18 Å", -0.07], [0.0, 1.6, 3.3, "12 Mo at 2.64–3.16 Å", -0.12]]}, "structures_in_PBEsol": {"about": "Of the main states. Atoms are given in Å from the guest, with z along the line, and at the core y normal to {110}. The crystal's nearest neighbours are 2.71 Å apart. A Löwdin charge depends on its basis, and suits only a comparison of the two places.", "clean_core": {"atoms_unlike_the_crystal's_by_common_neighbour_analysis_in_2.71_ang_of_line": {"other": 3}}, "at_the_core": {"ang_from_the_core's_middle": 10.4, "clean_site's_Voronoi_volume_percent_over_the_crystal's": -0.2, "nearest_atoms": "14 Mo at 2.67–3.19 Å", "ang_off_its_site": 0.0, "host_atoms_that_moved_over_0.3_bonds": 0, "Lowdin_charge_e": 0.28, "moment_added_to_the_cell_muB": 0.0, "atoms": ["Ti 0.00 0.00 0.00", "Mo 2.55 0.00 0.78", "Mo -2.55 0.00 -0.78", "Mo 0.00 0.00 2.73", "Mo 0.00 0.00 -2.73", "Mo 1.28 2.22 -0.97", "Mo -1.28 2.22 0.97", "Mo -1.28 -2.22 0.98", "Mo 1.28 -2.22 -0.98", "Mo 1.27 -2.21 1.73", "Mo -1.27 -2.21 -1.73", "Mo -1.27 2.20 -1.74", "Mo 1.27 2.20 1.74", "Mo 2.54 0.00 -1.93", "Mo -2.54 0.00 1.93"]}, "in_the_perfect_crystal": {"nearest_atoms": "14 Mo at 2.72–3.12 Å", "ang_off_its_site": 0.0, "host_atoms_that_moved_over_0.3_bonds": 0, "Lowdin_charge_e": 0.28, "moment_added_to_the_cell_muB": 0.0, "atoms": ["Ti 0.00 0.00 0.00", "Mo 2.56 0.00 0.91", "Mo -2.56 0.00 -0.91", "Mo 1.28 2.22 -0.91", "Mo -1.28 -2.22 0.91", "Mo -1.28 2.22 0.91", "Mo 1.28 -2.22 -0.91", "Mo 0.00 0.00 -2.73", "Mo 0.00 0.00 2.73", "Mo 2.55 0.00 -1.80", "Mo -2.55 0.00 1.80", "Mo -1.27 2.21 -1.80", "Mo 1.27 -2.21 1.80", "Mo -1.27 -2.20 -1.80", "Mo 1.27 2.20 1.80"]}}, "notes_on_the_results": {"doubts": ["The defect is hardly bound or is repelled, so the value is only that of the best place tried, 10 Å from the core's middle, and would tend to zero farther out."]}, "run_times": ["PBEsol relaxation of the host alone in the dipole's cell, with a search for lower electronic states, in our DFT code (693 atoms): 229 s on one H100.", "a search of a defect's sites and shapes, with the learned potential PET-MAD, 2 runs (216 to 693 atoms): 58 to 69 s each on 16 vCPUs (AMD EPYC, Intel Xeon).", "PBEsol relaxation of the defect in the dipole's cell, with a search for lower electronic states, in our DFT code, 4 runs (693 atoms): 226 to 238 s each on one H200.", "PBEsol single point of the host alone in the dipole's cell, on a finer mesh, in our DFT code (693 atoms): 78 s on one H200.", "PBEsol single point of the defect in the dipole's cell, on a finer mesh, in our DFT code, 2 runs (693 atoms): 84 to 85 s each on one H200.", "r²SCAN single point of the defect in the dipole's cell, with a search for lower electronic states, in our DFT code (693 atoms): 358 s on one H200.", "r²SCAN single point of the host alone in the dipole's cell, with a search for lower electronic states, in our DFT code (693 atoms): 332 s on one H200.", "RPBE single point of the defect in the dipole's cell, with a search for lower electronic states, in our DFT code (693 atoms): 208 s on one H200.", "RPBE single point of the host alone in the dipole's cell, with a search for lower electronic states, in our DFT code (693 atoms): 180 s on one H200.", "PBEsol relaxation of the host alone in the perfect supercell, with a search for lower electronic states, in our DFT code (216 atoms): 694 s on 16 vCPUs (AMD EPYC).", "PBEsol relaxation of the defect in the perfect supercell, with a search for lower electronic states, in our DFT code (216 atoms): 776 s on 16 vCPUs (AMD EPYC).", "PBEsol single point of the host alone in the perfect supercell, on a finer mesh, in our DFT code (216 atoms): 24 s on one H100.", "PBEsol single point of the defect in the perfect supercell, on a finer mesh, in our DFT code (216 atoms): 28 s on one H200.", "r²SCAN single point of the defect in the perfect supercell, with a search for lower electronic states, in our DFT code (216 atoms): 1,698 s on 16 vCPUs (AMD EPYC).", "r²SCAN single point of the host alone in the perfect supercell, with a search for lower electronic states, in our DFT code (216 atoms): 1,395 s on 16 vCPUs (AMD EPYC).", "RPBE single point of the defect in the perfect supercell, with a search for lower electronic states, in our DFT code (216 atoms): 780 s on 16 vCPUs (AMD EPYC).", "RPBE single point of the host alone in the perfect supercell, with a search for lower electronic states, in our DFT code (216 atoms): 748 s on 16 vCPUs (AMD EPYC)."]}